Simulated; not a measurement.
{"material": "R-3m GeSb₂Te₄(0001) on R3m MoS₂(0001)", "family": "junctions of semiconductors and insulators", "design": {"substrate": "MoS2 R3m", "film": "GeSb2Te4", "fit": 1}, "method": "One abrupt interface between two stoichiometric slabs in vacuum, at 0 K, with the film strained to the substrate. Indices are on the axes of each space group's standard setting. Each crystal was relaxed beforehand in r²SCAN+rVV10 in VASP. The learned potential PET-MAD ranked its faces and endings, and with D3 chose the arrangement, and but for magnetic metals and some other magnets set the film's thinning and inner displacements and each slab's far face, which DFT holds as they are. r²SCAN+rVV10 in our DFT code (PAW, 480 eV, dipole correction) relaxed up to 6 Å on each side of the interface, and the same atoms of each slab alone, for up to three pairs of endings. The values are those of the pair with the highest work of separation less the cost of its two cuts, which is the potential's less what the bare slabs gain in DFT. Band edges are those of the unstrained bulk crystals in HSE06, plus any spin–orbit shift, lined up by the atoms' potentials in each slab's middle, and followed to the interface along any field there. The spin–orbit shifts of GeSb₂Te₄ are HSE06's own, on that build. They're how far the whole zone's edges move, against the mean potential, when the coupling is turned on. The spin–orbit shifts of MoS₂ are from r²SCAN in VASP.", "check_against_measurements": {"summary": "The valence offsets were compared with published measurements on 103 pairs, whatever face was measured, and the conduction offsets on 40, many of them derived from measured gaps. They were 0.91 and 0.93 eV off (root mean square). Half of the valence offsets were within 0.38 eV, but 19 missed by over 1 eV, and the worst by 3.9 eV. Sorted afterwards, those with a face that is said to be made neutral by a partly filled plane, or with a warning of a field, did no better than predicting no change, and those with a gap of over 6 eV were about 1.2 eV off. The work and the dipole are unchecked. About a fifth of the library was added after this comparison: most of its magnets, ordered alloys and semimetals, every crystal of over 24 atoms, and those with Pr, Nd or a noble gas.", "properties": {"valence offset": {"bar": "missed, with a mean error in a change of 0.92 eV, against a bar of 0.35 and 1.76 for predicting no change", "least_change_taken_as_resolved": "0.95 eV"}, "conduction offset": {"bar": "missed, with a mean error in a change of 0.70 eV, against a bar of 0.35 and 1.42 for predicting no change", "least_change_taken_as_resolved": "0.95 eV"}}}, "known_limit": "Our DFT code often warns that a k-mesh, which is shifted off Γ, lacks the crystal's symmetry. For 107 bulk crystals with that warning, the HSE06 gaps were within 0.1 eV of VASP's. Its effect on the slabs is untested.", "warnings": ["GeSb₂Te₄ is a small ordered cell, which stands for a crystal whose mixed atoms are usually disordered. Its gap and band edges may differ from a random one's by a few tenths of an eV.", "Nothing tests how far the two crystals would react in time, or whether this interface could be grown. Other faces, endings or oxygen contents can give very different values."], "caution": "Some of these results are doubtful; see the notes after them.", "substrate": {"formula": "MoS2", "space_group": "R3m", "lattice_lengths_A": [3.178, 3.178, 18.608], "face": "(0001)", "cells_in_the_ending": 1, "outer_planes_before_relaxing": "S, Mo at 1.6 Å", "on_the_relaxed_bare_face": "each element's outermost atom lies at a depth of 0.0 Å for S and 1.6 Å for Mo", "hse06_gap_eV": 1.41, "r2scan_rvv10_gap_without_spin_orbit_coupling_eV": 1.02, "spin_orbit_coupling_included": true, "bare_ionisation_energy_eV": 5.74, "bare_electron_affinity_eV": 4.33}, "film": {"formula": "GeSb2Te4", "space_group": "R-3m", "lattice_lengths_A": [4.26, 4.26, 41.25], "face": "(0001)", "cells_in_the_ending": 1, "outer_planes_before_relaxing": "Te, Sb at 1.7 Å", "on_the_relaxed_bare_face": "each element's outermost atom lies at a depth of 0.0 Å for Te, 1.7 Å for Sb and 5.4 Å for Ge", "note": "The lattice lengths are the unstrained crystal's, and the bare levels the strained film's.", "hse06_gap_eV": 0.12, "r2scan_rvv10_gap_without_spin_orbit_coupling_eV": 0.31, "spin_orbit_coupling_included": true, "bare_ionisation_energy_eV": 4.54, "bare_electron_affinity_eV": 4.42}, "fit": "4 cells of GeSb₂Te₄(0001) on 7 of MoS₂(0001), with [2-1-10] along [41-50], in 61.2 Å² and 140 atoms; the film is strained by −1.3% and −1.3% in the plane and +1.4% along its normal", "values": {"valence_offset_eV": 1.02, "conduction_offset_eV": -0.27, "work_of_separation_J_per_m2": 0.28, "shortest_distance_across_A": 3.57, "interface_dipole_eV": -0.18, "alignment": "straddling (type I), with the lower conduction edge in GeSb₂Te₄ and the higher valence edge in GeSb₂Te₄"}, "standard_errors": {}, "definitions": {"valence_offset_eV": "The film's valence edge less the substrate's.", "conduction_offset_eV": "The film's conduction edge less the substrate's.", "work_of_separation_J_per_m2": "The energy to part the interface into two relaxed slabs, with the film still strained.", "shortest_distance_across_A": "The shortest distance between an atom of the substrate and one of the film.", "interface_dipole_eV": "How far joining raises the film's levels against the substrate's, from where a common vacuum level puts them."}, "search": ["the learned potential PET-MAD, with D3's dispersion, relaxed 32 placings, and has a work of separation of 0.31 J/m² for this one", "MoS₂ ends, before relaxing and in one cell of its face, in S, Mo at 1.6 Å", "GeSb₂Te₄ ends, before relaxing and in one cell of its face, in Te, Sb at 1.7 Å"], "other_endings": [], "bonding": "shortest distance across 3.57 Å (Te–S, the film's atom first); contacts within 1.17 times their covalent radii and 0.7 Å of both atoms' shortest: none", "structure": {"cell_A": [[-1.589, 8.256, 0.0], [-6.355, -5.504, 0.0], [0.0, 0.0, 64.0]], "symbols": "S Mo S S Mo S S Mo S S Mo S S Mo S S Mo S S Mo S S Mo S S Mo S S Mo S S Mo S S Mo S S Mo S S Mo S S Mo S S Mo S S Mo S S Mo S S Mo S S Mo S S Mo S S Mo S S Mo S S Mo S S Mo S S Mo S S Mo S S Mo S Te Sb Te Ge Te Sb Te Te Sb Te Ge Te Sb Te Te Sb Te Ge Te Sb Te Te Sb Te Ge Te Sb Te Te Sb Te Ge Te Sb Te Te Sb Te Ge Te Sb Te Te Sb Te Ge Te Sb Te Te Sb Te Ge Te Sb Te", "substrate_atoms": 84, "positions_from_the_learned_potential_A": [[-3.18, -1.83, 7.07], [-3.18, 0.01, 8.63], [-3.18, -1.82, 10.18], [-4.77, -2.75, 13.21], [-4.77, -0.92, 14.77], [-4.77, -2.75, 16.32], [-4.77, -0.92, 19.42], [-3.18, -1.83, 20.97], [-4.77, -0.92, 22.53], [-3.17, -1.84, 25.56], [-3.17, -0.01, 27.11], [-3.17, -1.84, 28.67], [-4.77, 0.93, 7.07], [-4.77, 2.76, 8.63], [-4.77, 0.93, 10.18], [-6.36, 0.0, 13.21], [-6.36, 1.83, 14.77], [-6.36, 0.0, 16.32], [-6.36, 1.83, 19.42], [-4.77, 0.92, 20.97], [-6.36, 1.83, 22.53], [-4.75, 0.91, 25.55], [-4.76, 2.75, 27.1], [-4.76, 0.92, 28.65], [-1.59, 0.93, 7.07], [-1.59, 2.76, 8.63], [-1.59, 0.93, 10.18], [-3.18, 0.0, 13.21], [-3.18, 1.83, 14.77], [-3.18, 0.0, 16.32], [-3.18, 1.83, 19.42], [-1.59, 0.92, 20.97], [-3.18, 1.83, 22.53], [-1.58, 0.91, 25.56], [-1.58, 2.74, 27.12], [-1.58, 0.91, 28.67], [-3.18, 3.68, 7.07], [-3.18, 5.51, 8.63], [-3.18, 3.68, 10.18], [-4.77, 2.75, 13.21], [-4.77, 4.59, 14.77], [-4.77, 2.75, 16.32], [-4.77, 4.59, 19.42], [-3.18, 3.67, 20.97], [-4.77, 4.59, 22.53], [-3.16, 3.66, 25.56], [-3.17, 5.49, 27.11], [-3.17, 3.67, 28.67], [-6.36, 3.68, 7.07], [-4.77, -2.74, 8.63], [-6.36, 3.68, 10.18], [-0.0, 0.0, 13.21], [-6.36, -3.67, 14.77], [-7.94, 2.75, 16.32], [-6.36, -3.67, 19.42], [-6.36, 3.67, 20.97], [-6.36, -3.67, 22.53], [-6.35, 3.67, 25.55], [-4.76, -2.76, 27.11], [-6.36, 3.66, 28.66], [-6.36, -1.83, 7.07], [-6.36, 0.01, 8.63], [-6.36, -1.82, 10.18], [-1.59, 2.75, 13.21], [-1.59, 4.59, 14.77], [-1.59, 2.75, 16.32], [-1.59, 4.59, 19.42], [-6.36, -1.83, 20.97], [-1.59, 4.59, 22.53], [-6.35, -1.85, 25.56], [-6.34, -0.01, 27.1], [-6.34, -1.84, 28.67], [-1.59, 6.43, 7.07], [-0.0, 0.01, 8.63], [-1.59, 6.43, 10.18], [-3.18, 5.5, 13.21], [-1.59, -0.92, 14.77], [-3.18, 5.5, 16.32], [-1.59, -0.92, 19.42], [-1.59, 6.42, 20.97], [-1.59, -0.92, 22.53], [-1.58, 6.41, 25.55], [-7.94, 2.74, 27.11], [-1.57, 6.41, 28.65], [-3.83, 2.41, 56.93], [-1.45, 2.87, 55.21], [-2.24, 0.58, 53.17], [-3.83, 2.41, 51.49], [-1.45, 2.87, 49.78], [-3.04, 4.7, 47.75], [-3.83, 2.41, 46.02], [-1.45, 2.87, 43.02], [-2.24, 0.58, 41.29], [-3.83, 2.41, 39.26], [-1.45, 2.87, 37.55], [-3.04, 4.7, 35.88], [-3.82, 2.41, 33.83], [-1.45, 2.87, 32.1], [-6.21, -4.47, 56.93], [-5.42, 4.25, 55.21], [-6.22, 1.95, 53.17], [-6.21, -4.47, 51.49], [-5.42, 4.24, 49.78], [-5.42, -2.18, 47.75], [-6.21, -4.47, 46.02], [-5.42, 4.24, 43.02], [-6.21, 1.95, 41.29], [-6.22, -4.47, 39.26], [-5.42, 4.24, 37.55], [-5.43, -2.17, 35.88], [-6.21, -4.47, 33.82], [-5.4, 4.26, 32.12], [-3.04, -1.72, 56.93], [-2.24, 7.0, 55.21], [-3.04, 4.7, 53.17], [-3.04, -1.72, 51.49], [-2.24, 7.0, 49.78], [-2.24, 0.58, 47.75], [-3.04, -1.72, 46.02], [-2.24, 7.0, 43.02], [-3.04, 4.7, 41.29], [-3.04, -1.72, 39.26], [-2.24, 6.99, 37.55], [-2.24, 0.58, 35.89], [-3.03, -1.72, 33.85], [-2.26, 7.01, 32.12], [-7.01, -0.34, 56.93], [-4.62, 0.12, 55.21], [-5.42, -2.18, 53.17], [-7.01, -0.34, 51.49], [-4.63, 0.12, 49.78], [-6.22, 1.95, 47.75], [-7.01, -0.34, 46.02], [-4.63, 0.12, 43.02], [-5.42, -2.18, 41.29], [-7.01, -0.34, 39.26], [-4.62, 0.11, 37.55], [-6.22, 1.95, 35.88], [-7.01, -0.34, 33.83], [-4.62, 0.09, 32.12]], "relaxed_positions_A": [[-3.18, -1.83, 7.07], [-3.18, 0.01, 8.63], [-3.18, -1.82, 10.18], [-4.77, -2.75, 13.21], [-4.77, -0.92, 14.77], [-4.77, -2.75, 16.32], [-4.77, -0.92, 19.42], [-3.18, -1.83, 20.97], [-4.77, -0.92, 22.53], [-3.17, -1.84, 25.58], [-3.17, -0.01, 27.13], [-3.17, -1.84, 28.69], [-4.77, 0.93, 7.07], [-4.77, 2.76, 8.63], [-4.77, 0.93, 10.18], [-6.36, 0.0, 13.21], [-6.36, 1.83, 14.77], [-6.36, 0.0, 16.32], [-6.36, 1.83, 19.42], [-4.77, 0.92, 20.97], [-6.36, 1.83, 22.53], [-4.76, 0.91, 25.57], [-4.76, 2.75, 27.12], [-4.76, 0.92, 28.67], [-1.59, 0.93, 7.07], [-1.59, 2.76, 8.63], [-1.59, 0.93, 10.18], [-3.18, 0.0, 13.21], [-3.18, 1.83, 14.77], [-3.18, 0.0, 16.32], [-3.18, 1.83, 19.42], [-1.59, 0.92, 20.97], [-3.18, 1.83, 22.53], [-1.59, 0.91, 25.58], [-1.58, 2.75, 27.13], [-1.58, 0.91, 28.69], [-3.18, 3.68, 7.07], [-3.18, 5.51, 8.63], [-3.18, 3.68, 10.18], [-4.77, 2.75, 13.21], [-4.77, 4.59, 14.77], [-4.77, 2.75, 16.32], [-4.77, 4.59, 19.42], [-3.18, 3.67, 20.97], [-4.77, 4.59, 22.53], [-3.17, 3.67, 25.57], [-3.17, 5.5, 27.13], [-3.18, 3.66, 28.69], [-6.36, 3.68, 7.07], [-4.77, -2.74, 8.63], [-6.36, 3.68, 10.18], [0.0, 0.0, 13.21], [-6.36, -3.67, 14.77], [-7.94, 2.75, 16.32], [-6.36, -3.67, 19.42], [-6.36, 3.67, 20.97], [-6.36, -3.67, 22.53], [-6.35, 3.67, 25.57], [-4.76, -2.76, 27.13], [-6.36, 3.66, 28.67], [-6.36, -1.83, 7.07], [-6.36, 0.01, 8.63], [-6.36, -1.82, 10.18], [-1.59, 2.75, 13.21], [-1.59, 4.59, 14.77], [-1.59, 2.75, 16.32], [-1.59, 4.59, 19.42], [-6.36, -1.83, 20.97], [-1.59, 4.59, 22.53], [-6.35, -1.85, 25.57], [-6.35, -0.01, 27.12], [-6.34, -1.84, 28.68], [-1.59, 6.43, 7.07], [-0.0, 0.01, 8.63], [-1.59, 6.43, 10.18], [-3.18, 5.5, 13.21], [-1.59, -0.92, 14.77], [-3.18, 5.5, 16.32], [-1.59, -0.92, 19.42], [-1.59, 6.42, 20.97], [-1.59, -0.92, 22.53], [-1.58, 6.41, 25.57], [-7.94, 2.74, 27.12], [-1.57, 6.41, 28.67], [-3.82, 2.43, 56.95], [-1.44, 2.89, 55.23], [-2.24, 0.59, 53.2], [-3.82, 2.43, 51.52], [-1.44, 2.89, 49.81], [-3.03, 4.72, 47.77], [-3.82, 2.43, 46.05], [-1.44, 2.89, 43.04], [-2.23, 0.59, 41.31], [-3.82, 2.43, 39.28], [-1.44, 2.88, 37.57], [-3.04, 4.69, 35.88], [-3.82, 2.43, 33.85], [-1.46, 2.86, 32.11], [-6.21, -4.45, 56.95], [-5.41, 4.27, 55.23], [-6.21, 1.97, 53.2], [-6.21, -4.45, 51.52], [-5.41, 4.26, 49.81], [-5.41, -2.16, 47.77], [-6.21, -4.45, 46.05], [-5.41, 4.26, 43.04], [-6.21, 1.97, 41.31], [-6.21, -4.45, 39.28], [-5.41, 4.26, 37.57], [-5.43, -2.18, 35.88], [-6.2, -4.45, 33.84], [-5.4, 4.24, 32.12], [-3.03, -1.7, 56.95], [-2.23, 7.02, 55.23], [-3.03, 4.72, 53.2], [-3.03, -1.7, 51.52], [-2.24, 7.01, 49.81], [-2.24, 0.59, 47.77], [-3.03, -1.7, 46.05], [-2.24, 7.01, 43.04], [-3.03, 4.72, 41.31], [-3.03, -1.7, 39.28], [-2.23, 7.01, 37.57], [-2.24, 0.57, 35.87], [-3.03, -1.7, 33.87], [-2.26, 7.0, 32.13], [-7.0, -0.32, 56.95], [-4.62, 0.14, 55.23], [-5.41, -2.16, 53.2], [-7.0, -0.33, 51.52], [-4.62, 0.13, 49.81], [-6.21, 1.97, 47.77], [-7.0, -0.32, 46.05], [-4.62, 0.13, 43.04], [-5.41, -2.16, 41.31], [-7.0, -0.32, 39.28], [-4.62, 0.13, 37.57], [-6.22, 1.94, 35.87], [-7.0, -0.32, 33.85], [-4.62, 0.08, 32.13]], "largest_force_eV_per_A": 0.026}, "notes_on_the_results": {"warnings": ["Spin–orbit coupling may close or invert GeSb₂Te₄'s gap, so its edges may be out by a few tenths of an eV.", "The comparison with measurements had no search of the whole zone, and took every spin–orbit shift from r²SCAN, so it doesn't test how the edges of GeSb₂Te₄ are found here."]}, "run_times": ["structure search with the learned potential PET-MAD and D3 (140 atoms): 132 s on 16 vCPUs (Intel Xeon).", "r²SCAN+rVV10 potentials and edges of a bulk crystal in our DFT code, 2 runs (3 to 7 atoms): 9 to 18 s each on 16 vCPUs (AMD EPYC, Intel Xeon).", "HSE06 band edges of a bulk crystal in our DFT code, 2 runs (3 to 7 atoms): 17 to 31 s each on 16 vCPUs (AMD EPYC).", "r²SCAN+rVV10 relaxation of a slab in our DFT code, 3 runs (56 to 140 atoms): 33 to 206 s each on 16 vCPUs (Intel Xeon).", "r²SCAN+rVV10 single point of a slab in our DFT code, 3 runs (56 to 140 atoms): 51 to 683 s each on 16 vCPUs (AMD EPYC, Intel Xeon).", "HSE06 band edges of MoS₂, at listed points and over the zone, in our DFT code (3 atoms): 16 s on 16 vCPUs (AMD EPYC).", "HSE06 band edges of GeSb₂Te₄, at listed points and over the zone, in our DFT code (7 atoms): 35 s on 16 vCPUs (Intel Xeon).", "HSE06 band edges of GeSb₂Te₄ over the zone, without and with spin–orbit coupling, each started from r²SCAN, in our DFT code (7 atoms): 131 s on 16 vCPUs (Intel Xeon)."]}